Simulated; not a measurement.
{"material": "Cmcm SnSe(010) on F-43m GaP(110)", "family": "junctions of semiconductors and insulators", "design": {"substrate": "GaP", "film": "SnSe Cmcm", "fit": 1}, "method": "One abrupt interface between two stoichiometric slabs in vacuum, at 0 K, with the film strained to the substrate. Indices are on the axes of each space group's standard setting. Each crystal was relaxed beforehand in r²SCAN+rVV10 in VASP. The learned potential PET-MAD ranked its faces and endings, and with D3 chose the arrangement, and but for magnetic metals and some other magnets set the film's thinning and inner displacements and each slab's far face, which DFT holds as they are. r²SCAN+rVV10 in our DFT code (PAW, 480 eV, dipole correction) relaxed up to 6 Å on each side of the interface, and the same atoms of each slab alone, for up to three pairs of endings. The values are those of the pair with the highest work of separation less the cost of its two cuts, which is the potential's less what the bare slabs gain in DFT. Band edges are those of the unstrained bulk crystals in HSE06, plus any spin–orbit shift from r²SCAN in VASP, lined up by the atoms' potentials in each slab's middle, and followed to the interface along any field there.", "check_against_measurements": {"summary": "The valence offsets were compared with published measurements on 103 pairs, whatever face was measured, and the conduction offsets on 40, many of them derived from measured gaps. They were 0.91 and 0.93 eV off (root mean square). Half of the valence offsets were within 0.38 eV, but 19 missed by over 1 eV, and the worst by 3.9 eV. Sorted afterwards, those with a face that is said to be made neutral by a partly filled plane, or with a warning of a field, did no better than predicting no change, and those with a gap of over 6 eV were about 1.2 eV off. The work and the dipole are unchecked. About a fifth of the library was added after this comparison: most of its magnets, ordered alloys and semimetals, every crystal of over 24 atoms, and those with Pr, Nd or a noble gas.", "properties": {"valence offset": {"bar": "missed, with a mean error in a change of 0.92 eV, against a bar of 0.35 and 1.76 for predicting no change", "least_change_taken_as_resolved": "0.95 eV"}, "conduction offset": {"bar": "missed, with a mean error in a change of 0.70 eV, against a bar of 0.35 and 1.42 for predicting no change", "least_change_taken_as_resolved": "0.95 eV"}}}, "known_limit": "Our DFT code often warns that a k-mesh, which is shifted off Γ, lacks the crystal's symmetry. For 107 bulk crystals with that warning, the HSE06 gaps were within 0.1 eV of VASP's. Its effect on the slabs is untested.", "warnings": ["Nothing tests how far the two crystals would react in time, or whether this interface could be grown. Other faces, endings or oxygen contents can give very different values."], "substrate": {"formula": "GaP", "space_group": "F-43m", "lattice_lengths_A": [5.434, 5.434, 5.434], "face": "(110)", "cells_in_the_ending": 1, "outer_planes_before_relaxing": "GaP, GaP at 1.9 Å", "on_the_relaxed_bare_face": "each element's outermost atom lies at a depth of 0.0 Å for P and 0.6 Å for Ga", "hse06_gap_eV": 2.21, "r2scan_rvv10_gap_without_spin_orbit_coupling_eV": 1.79, "spin_orbit_coupling_included": true, "bare_ionisation_energy_eV": 5.75, "bare_electron_affinity_eV": 3.53}, "film": {"formula": "SnSe", "space_group": "Cmcm", "lattice_lengths_A": [4.255, 11.738, 4.228], "face": "(010)", "cells_in_the_ending": 1, "outer_planes_before_relaxing": "SnSe, SnSe at 2.8 Å", "on_the_relaxed_bare_face": "each element's outermost atom lies at a depth of 0.0 Å for Sn and 0.4 Å for Se", "note": "The lattice lengths are the unstrained crystal's, and the bare levels the strained film's.", "hse06_gap_eV": 0.49, "r2scan_rvv10_gap_without_spin_orbit_coupling_eV": 0.32, "spin_orbit_coupling_included": true, "bare_ionisation_energy_eV": 4.38, "bare_electron_affinity_eV": 3.89}, "fit": "6 cells of SnSe(010) on 5 of GaP(110), with [10-2] along [1-11], in 104.4 Å² and 196 atoms; the film is strained by +1.1% and −4.3% in the plane and +0.9% along its normal", "values": {"valence_offset_eV": 1.09, "conduction_offset_eV": -0.63, "work_of_separation_J_per_m2": 0.4, "shortest_distance_across_A": 2.92, "interface_dipole_eV": -0.27, "alignment": "straddling (type I), with the lower conduction edge in SnSe and the higher valence edge in SnSe"}, "standard_errors": {}, "definitions": {"valence_offset_eV": "The film's valence edge less the substrate's.", "conduction_offset_eV": "The film's conduction edge less the substrate's.", "work_of_separation_J_per_m2": "The energy to part the interface into two relaxed slabs, with the film still strained.", "shortest_distance_across_A": "The shortest distance between an atom of the substrate and one of the film.", "interface_dipole_eV": "How far joining raises the film's levels against the substrate's, from where a common vacuum level puts them."}, "search": ["the learned potential PET-MAD, with D3's dispersion, relaxed 32 placings, and has a work of separation of 0.40 J/m² for this one", "GaP ends, before relaxing and in one cell of its face, in GaP, GaP at 1.9 Å", "SnSe ends, before relaxing and in one cell of its face, in SnSe, SnSe at 2.8 Å"], "other_endings": [], "bonding": "shortest distance across 2.92 Å (Sn–Ga, the film's atom first); contacts within 1.17 times their covalent radii and 0.7 Å of both atoms' shortest: Sn–Ga 1.0 per nm² at 2.92 Å", "structure": {"cell_A": [[-7.685, 5.434, 0.0], [-3.843, -10.869, 0.0], [0.0, 0.0, 56.0]], "symbols": "Ga P Ga P Ga P Ga P Ga P Ga P Ga P Ga P Ga P Ga P Ga P Ga P Ga P Ga P Ga P Ga P Ga P Ga P Ga P Ga P Ga P Ga P Ga P Ga P Ga P Ga P Ga P Ga P Ga P Ga P Ga P Ga P Ga P Ga P Ga P Ga P Ga P Ga P Ga P Ga P Ga P Ga P Ga P Ga P Ga P Ga P Ga P Ga P Ga P Ga P Sn Se Se Sn Sn Se Se Sn Sn Se Se Sn Sn Se Se Sn Sn Se Se Sn Sn Se Se Sn Sn Se Se Sn Sn Se Se Sn Sn Se Se Sn Sn Se Se Sn Sn Se Se Sn Sn Se Se Sn Sn Se Se Sn Sn Se Se Sn Sn Se Se Sn Sn Se Se Sn Sn Se Se Sn Sn Se Se Sn Sn Se Se Sn Sn Se Se Sn Sn Se Se Sn Sn Se Se Sn Sn Se Se Sn Sn Se Se Sn", "substrate_atoms": 100, "positions_from_the_learned_potential_A": [[-5.77, -3.1, 7.92], [-7.69, -4.23, 7.32], [-7.69, -5.43, 9.37], [-5.77, -1.36, 9.46], [-5.76, -2.73, 11.39], [-7.69, -4.1, 11.35], [-7.69, -5.43, 13.29], [-5.76, -1.36, 13.29], [-5.76, -2.72, 15.21], [-7.69, -4.08, 15.21], [-7.69, -5.43, 17.13], [-5.76, -1.36, 17.13], [-5.76, -2.72, 19.05], [-7.69, -4.08, 19.05], [-7.69, -5.42, 20.98], [-5.76, -1.38, 20.98], [-5.78, -2.71, 22.93], [-7.69, -4.1, 22.96], [-7.72, -5.69, 24.69], [-5.74, -1.48, 24.97], [-5.77, 2.34, 7.92], [-7.69, 1.2, 7.32], [-7.69, 0.0, 9.37], [-9.61, -6.79, 9.46], [-5.76, 2.7, 11.39], [-7.69, 1.34, 11.35], [-7.69, 0.0, 13.29], [-5.76, 4.08, 13.29], [-5.76, 2.72, 15.21], [-7.69, 1.36, 15.21], [-7.69, 0.0, 17.13], [-5.76, 4.08, 17.13], [-5.76, 2.72, 19.05], [-7.69, 1.36, 19.05], [-7.68, -0.02, 20.94], [-9.61, -6.79, 20.97], [-5.76, 2.75, 22.92], [-7.68, 1.37, 22.86], [-7.66, -0.31, 24.43], [-5.81, 3.9, 24.97], [-1.93, -3.1, 7.92], [-3.85, -4.23, 7.32], [-3.84, -5.43, 9.37], [-1.92, -1.36, 9.46], [-1.92, -2.73, 11.39], [-3.84, -4.1, 11.35], [-3.84, -5.43, 13.29], [-1.92, -1.36, 13.29], [-1.92, -2.72, 15.21], [-3.84, -4.08, 15.21], [-3.84, -5.43, 17.13], [-1.92, -1.36, 17.13], [-1.92, -2.72, 19.05], [-3.84, -4.08, 19.05], [-3.84, -5.45, 20.95], [-1.92, -1.37, 20.98], [-1.91, -2.72, 22.93], [-3.85, -4.07, 22.88], [-3.87, -5.76, 24.45], [-1.92, -1.48, 24.96], [-5.77, -8.53, 7.92], [-3.85, 1.2, 7.32], [-3.84, 0.0, 9.37], [-5.77, -6.79, 9.46], [-5.76, -8.17, 11.39], [-3.84, 1.34, 11.35], [-3.84, 0.0, 13.29], [-5.76, -6.79, 13.29], [-5.76, -8.15, 15.21], [-3.84, 1.36, 15.21], [-3.84, 0.0, 17.13], [-5.76, -6.79, 17.13], [-5.76, -8.15, 19.05], [-3.84, 1.36, 19.05], [-3.84, -0.01, 20.94], [-5.77, -6.79, 20.97], [-5.78, -8.13, 22.9], [-3.85, 1.38, 22.86], [-3.83, -0.33, 24.39], [-5.77, -6.96, 24.95], [-9.61, -3.1, 7.92], [-3.85, -9.67, 7.32], [-3.84, -10.87, 9.37], [-9.61, -1.36, 9.46], [-9.61, -2.73, 11.39], [-3.84, -9.53, 11.35], [0.0, 0.0, 13.29], [-9.61, -1.36, 13.29], [-9.61, -2.72, 15.21], [-3.84, -9.51, 15.21], [0.0, 0.0, 17.13], [-9.61, -1.36, 17.13], [-9.61, -2.72, 19.05], [-3.84, -9.51, 19.05], [-7.69, 5.43, 20.94], [-9.6, -1.38, 20.99], [-9.59, -2.73, 22.93], [-3.85, -9.48, 22.86], [-7.68, 5.1, 24.38], [-9.6, -1.45, 24.97], [-3.06, -4.98, 48.68], [-3.78, -7.7, 48.32], [-2.83, -4.99, 45.96], [-4.05, -7.72, 45.6], [-4.7, -5.78, 42.7], [-9.5, -1.25, 42.4], [-4.7, -5.78, 39.98], [-9.51, -1.25, 39.68], [-2.78, -4.88, 36.78], [-3.74, -7.59, 36.48], [-2.78, -4.87, 34.06], [-3.75, -7.59, 33.76], [-4.95, -5.98, 30.83], [-5.68, -8.76, 30.51], [-4.74, -6.04, 28.12], [-9.72, -1.48, 27.92], [-4.98, -1.36, 48.68], [-5.7, -4.08, 48.32], [-4.75, -1.37, 45.96], [-5.98, -4.09, 45.6], [-6.62, -2.16, 42.7], [-3.74, -3.06, 42.4], [-6.62, -2.16, 39.98], [-3.75, -3.06, 39.68], [-4.7, -1.26, 36.78], [-5.66, -3.97, 36.48], [-4.7, -1.25, 34.06], [-5.67, -3.97, 33.76], [-6.91, -2.37, 30.9], [-7.58, -5.03, 30.34], [-6.69, -2.3, 28.19], [-4.02, -3.11, 27.67], [-8.82, -3.17, 48.68], [-9.54, -5.89, 48.32], [-8.59, -3.18, 45.96], [-9.82, -5.91, 45.6], [-10.46, -3.97, 42.7], [-7.58, -4.87, 42.4], [-10.47, -3.97, 39.98], [-7.59, -4.88, 39.68], [-8.54, -3.07, 36.78], [-9.5, -5.78, 36.48], [-8.55, -3.06, 34.06], [-9.51, -5.78, 33.76], [-10.76, -4.21, 30.76], [-7.6, 3.96, 30.55], [-10.44, -4.18, 27.96], [-7.86, -5.02, 27.64], [-1.14, 0.45, 48.68], [-1.85, -2.26, 48.32], [-0.91, 0.44, 45.96], [-2.13, -2.28, 45.6], [-2.78, -0.35, 42.7], [-7.58, 4.18, 42.4], [-2.78, -0.34, 39.98], [-7.59, 4.18, 39.68], [-0.86, 0.56, 36.78], [-1.82, -2.16, 36.48], [-0.86, 0.56, 34.06], [-1.83, -2.16, 33.76], [-3.08, -0.53, 30.87], [-3.8, -3.31, 30.41], [-2.88, -0.61, 28.16], [-7.91, 3.94, 27.79], [-6.9, -6.8, 48.68], [-3.78, 1.36, 48.32], [-6.67, -6.8, 45.96], [-4.05, 1.34, 45.6], [-4.7, 3.27, 42.7], [-5.66, -8.5, 42.4], [-4.7, 3.28, 39.98], [-5.67, -8.5, 39.68], [-6.62, -6.69, 36.78], [-3.74, 1.47, 36.48], [-6.62, -6.68, 34.06], [-3.75, 1.46, 33.76], [-4.94, 3.12, 30.88], [-5.7, 0.42, 30.54], [-4.66, 3.18, 28.16], [-5.86, -8.55, 27.68], [-6.9, 2.26, 48.68], [-7.62, -0.45, 48.32], [-6.67, 2.26, 45.96], [-7.9, -0.47, 45.6], [-8.54, 1.46, 42.7], [-5.66, 0.56, 42.4], [-8.55, 1.47, 39.98], [-5.67, 0.56, 39.68], [-6.62, 2.37, 36.78], [-7.58, -0.34, 36.48], [-6.62, 2.37, 34.06], [-7.59, -0.35, 33.76], [-8.86, 1.24, 30.75], [-9.56, -1.46, 30.74], [-8.58, 1.25, 27.97], [-5.87, 0.41, 27.81]], "relaxed_positions_A": [[-5.77, -3.1, 7.92], [-7.69, -4.23, 7.32], [-7.69, -5.43, 9.37], [-5.77, -1.36, 9.46], [-5.76, -2.73, 11.39], [-7.69, -4.1, 11.35], [-7.69, -5.43, 13.29], [-5.76, -1.36, 13.29], [-5.76, -2.72, 15.21], [-7.69, -4.08, 15.21], [-7.69, -5.43, 17.13], [-5.76, -1.36, 17.13], [-5.76, -2.72, 19.05], [-7.69, -4.08, 19.05], [-7.69, -5.43, 20.99], [-5.76, -1.39, 20.99], [-5.78, -2.74, 22.95], [-7.69, -4.11, 22.97], [-7.72, -5.66, 24.77], [-5.74, -1.5, 24.97], [-5.77, 2.34, 7.92], [-7.69, 1.2, 7.32], [-7.69, 0.0, 9.37], [-9.61, -6.79, 9.46], [-5.76, 2.7, 11.39], [-7.69, 1.34, 11.35], [-7.69, 0.0, 13.29], [-5.76, 4.08, 13.29], [-5.76, 2.72, 15.21], [-7.69, 1.36, 15.21], [-7.69, 0.0, 17.13], [-5.76, 4.08, 17.13], [-5.76, 2.72, 19.05], [-7.69, 1.36, 19.05], [-7.68, -0.02, 20.95], [-9.6, -6.8, 20.98], [-5.76, 2.75, 22.94], [-7.67, 1.37, 22.87], [-7.66, -0.31, 24.46], [-5.8, 3.89, 24.99], [-1.93, -3.1, 7.92], [-3.85, -4.23, 7.32], [-3.84, -5.43, 9.37], [-1.92, -1.36, 9.46], [-1.92, -2.73, 11.39], [-3.84, -4.1, 11.35], [-3.84, -5.43, 13.29], [-1.92, -1.36, 13.29], [-1.92, -2.72, 15.21], [-3.84, -4.08, 15.21], [-3.84, -5.43, 17.13], [-1.92, -1.36, 17.13], [-1.92, -2.72, 19.05], [-3.84, -4.08, 19.05], [-3.84, -5.45, 20.96], [-1.92, -1.37, 20.98], [-1.91, -2.72, 22.94], [-3.84, -4.07, 22.9], [-3.86, -5.77, 24.48], [-1.91, -1.5, 24.97], [-5.77, -8.53, 7.92], [-3.85, 1.2, 7.32], [-3.84, 0.0, 9.37], [-5.77, -6.79, 9.46], [-5.76, -8.17, 11.39], [-3.84, 1.34, 11.35], [-3.84, 0.0, 13.29], [-5.76, -6.79, 13.29], [-5.76, -8.15, 15.21], [-3.84, 1.36, 15.21], [-3.84, 0.0, 17.13], [-5.76, -6.79, 17.13], [-5.76, -8.15, 19.05], [-3.84, 1.36, 19.05], [-3.85, -0.01, 20.96], [-5.77, -6.79, 20.98], [-5.78, -8.12, 22.93], [-3.84, 1.38, 22.87], [-3.83, -0.35, 24.4], [-5.77, -6.95, 24.96], [-9.61, -3.1, 7.92], [-3.85, -9.67, 7.32], [-3.84, -10.87, 9.37], [-9.61, -1.36, 9.46], [-9.61, -2.73, 11.39], [-3.84, -9.53, 11.35], [0.0, 0.0, 13.29], [-9.61, -1.36, 13.29], [-9.61, -2.72, 15.21], [-3.84, -9.51, 15.21], [0.0, 0.0, 17.13], [-9.61, -1.36, 17.13], [-9.61, -2.72, 19.05], [-3.84, -9.51, 19.05], [-7.68, 5.43, 20.96], [-9.6, -1.38, 20.99], [-9.58, -2.72, 22.95], [-3.85, -9.48, 22.88], [-7.67, 5.1, 24.41], [-9.59, -1.47, 24.99], [-3.07, -5.11, 48.62], [-3.79, -7.82, 48.26], [-2.84, -5.11, 45.9], [-4.07, -7.84, 45.55], [-4.71, -5.91, 42.65], [-9.52, -1.38, 42.35], [-4.72, -5.9, 39.92], [-9.53, -1.38, 39.62], [-2.79, -5.0, 36.73], [-3.75, -7.72, 36.42], [-2.8, -5.0, 34.0], [-3.76, -7.72, 33.7], [-4.97, -6.0, 30.79], [-5.69, -8.74, 30.5], [-4.77, -6.01, 28.06], [-9.72, -1.44, 27.95], [-5.0, -1.49, 48.62], [-5.71, -4.2, 48.26], [-4.77, -1.49, 45.9], [-5.99, -4.22, 45.55], [-6.63, -2.29, 42.65], [-3.75, -3.19, 42.35], [-6.64, -2.28, 39.92], [-3.76, -3.19, 39.62], [-4.71, -1.38, 36.73], [-5.67, -4.09, 36.42], [-4.72, -1.37, 34.0], [-5.68, -4.09, 33.7], [-6.89, -2.36, 30.85], [-7.6, -5.06, 30.28], [-6.73, -2.32, 28.11], [-4.02, -3.12, 27.61], [-8.84, -3.3, 48.62], [-9.55, -6.01, 48.26], [-8.61, -3.3, 45.9], [-9.83, -6.03, 45.55], [-10.48, -4.1, 42.65], [-7.59, -5.0, 42.35], [-10.48, -4.09, 39.92], [-7.6, -5.0, 39.62], [-8.56, -3.19, 36.73], [-9.52, -5.9, 36.42], [-8.56, -3.19, 34.0], [-9.53, -5.91, 33.7], [-10.73, -4.18, 30.69], [-7.62, 3.97, 30.53], [-10.44, -4.17, 27.86], [-7.84, -4.93, 27.59], [-1.15, 0.33, 48.62], [-1.87, -2.39, 48.26], [-0.92, 0.32, 45.9], [-2.15, -2.41, 45.55], [-2.79, -0.48, 42.65], [-7.59, 4.06, 42.35], [-2.8, -0.47, 39.92], [-7.6, 4.06, 39.62], [-0.87, 0.43, 36.73], [-1.83, -2.28, 36.42], [-0.87, 0.44, 34.0], [-1.84, -2.28, 33.7], [-3.1, -0.55, 30.81], [-3.83, -3.29, 30.36], [-2.92, -0.57, 28.09], [-7.9, 3.98, 27.78], [-6.92, -6.92, 48.62], [-3.79, 1.23, 48.26], [-6.69, -6.93, 45.9], [-4.07, 1.22, 45.55], [-4.71, 3.15, 42.65], [-5.67, -8.62, 42.35], [-4.72, 3.15, 39.92], [-5.68, -8.62, 39.62], [-6.63, -6.82, 36.73], [-3.75, 1.34, 36.42], [-6.64, -6.81, 34.0], [-3.76, 1.34, 33.7], [-4.94, 3.13, 30.82], [-5.75, 0.39, 30.47], [-4.68, 3.17, 28.1], [-5.87, -8.55, 27.68], [-6.92, 2.14, 48.62], [-7.63, -0.58, 48.26], [-6.69, 2.13, 45.9], [-7.91, -0.6, 45.55], [-8.56, 1.34, 42.65], [-5.67, 0.44, 42.35], [-8.56, 1.34, 39.92], [-5.68, 0.43, 39.62], [-6.63, 2.24, 36.73], [-7.59, -0.47, 36.42], [-6.64, 2.25, 34.0], [-7.6, -0.47, 33.7], [-8.85, 1.27, 30.68], [-9.57, -1.46, 30.75], [-8.6, 1.27, 27.86], [-5.86, 0.49, 27.75]], "largest_force_eV_per_A": 0.031}, "run_times": ["structure search with the learned potential PET-MAD and D3 (196 atoms): 408 s on 16 vCPUs (AMD EPYC).", "r²SCAN+rVV10 potentials and edges of a bulk crystal in our DFT code, 2 runs (2 to 4 atoms): 3 to 6 s each on 16 vCPUs (AMD EPYC).", "HSE06 band edges of a bulk crystal in our DFT code, 2 runs (2 to 4 atoms): 8 to 9 s each on 16 vCPUs (AMD EPYC, Intel Xeon).", "r²SCAN+rVV10 relaxation of a slab in our DFT code, 3 runs (96 to 196 atoms): 61 to 1,098 s each on 16 vCPUs (Intel Xeon).", "r²SCAN+rVV10 single point of a slab in our DFT code (196 atoms): 282 s on 60 vCPUs (Intel Xeon).", "r²SCAN+rVV10 single point of a slab in our DFT code, 2 runs (96 to 100 atoms): 70 to 184 s each on 16 vCPUs (Intel Xeon)."]}